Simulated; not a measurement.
{"formula": "Rb2Tl2PoO6", "space_group": "C2/m", "property": "band gap", "method": {"name": "HSE06, without phonons or spin–orbit coupling, but for the values that name the coupling", "program": "dft", "known_error": "In our tests on 150 semiconductors to which it gave 1 to 4 eV, HSE06 missed the measured gap by 0.3 eV on average, and was up to about 1 eV too narrow in ionic ones."}, "notes": ["HSE06's band edges were sought on its k-mesh, at points where the ground state's bands lie at or near their edges, and where its own levels pointed to a narrower gap. So a place that symmetry doesn't fix is usually taken from those bands, and is only rough.", "The change that spin–orbit coupling makes to the gap is from HSE06 made self-consistent with it.", "Coordinates of k are in the reciprocal axes of the conventional cell.", "The remaining notes are on the crystal's structure and ground state.", "Nearly all the compounds of Po from which the hull is built are copies of like elements' compounds, so a missing competing phase is likelier than usual."], "structure": {"cell": {"a": 6.021, "b": 10.343, "c": 6.915, "beta": 107.89}, "sites": [["Rb", "4g", 0, 0.1708, 0], ["Tl", "4h", 0, 0.3349, 0.5], ["Po", "2c", 0, 0, 0.5], ["O", "4i", 0.2655, 0, 0.3277], ["O", "8j", 0.2196, 0.1663, 0.6739]], "relaxed_in": "r²SCAN", "starting_structure": "a guess, made by putting other elements into another crystal's structure, with its cell estimated from like compounds, by learned potentials and a fit to DFT's volumes"}, "values": {"band_gap_eV": 2.61, "gap_type": "indirect", "valence_top_at": "near k = (0.64, 0, −0.2)", "conduction_bottom_at": "Γ", "least_direct_gap_eV": 3.0, "least_direct_gap_at": "near k = (0, 0.5, 0)", "band_gap_with_spin_orbit_eV": 2.59, "least_direct_gap_with_spin_orbit_eV": 2.95}, "ground_state": {"method": "r²SCAN", "program": "dft", "energy_above_hull_meV_per_atom": 36, "band_gap_eV": 1.91, "band_gap_with_spin_orbit_eV": 1.9, "magnetic_order": "none"}, "run_times": {"this_property": ["HSE06 single point with band energies, 3 runs (11 atoms): from 13 s (3×3×3 k-mesh, bands at 2 k-points) to 34 s (48 k-points, bands at 1 k-point) on 16 vCPUs (Intel Xeon), summing to 74 s.", "HSE06+SOC single point with band energies (11 atoms, 3×3×3 k-mesh, bands at 2 k-points): 1.7 min on 16 vCPUs (AMD EPYC).", "Together these used 47 vCPU-minutes."]}}